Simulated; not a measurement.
{"property": "local vibrational modes of a defect", "host": "bixbyite Sc₂O₃", "formula": "Sc2O3", "defect": "Mg on a site of Sc paired with N on a site of O", "symbol": "Mg_Sc–N_O", "charge": "+2", "space_group_of_the_host": "Ia-3", "series": ["Local modes of N on a site of O paired with another defect, in bixbyite Sc₂O₃", "Local modes of Mg_Sc–N_O in bixbyite Sc₂O₃, by charge", "Local modes of Mg_Sc–N_O(+2) across hosts"], "method": "Every value is calculated by DFT, and not measured, in the plane-wave PAW program VASP 6.6.1, and is in the meta-GGA r²SCAN unless it's under another method's name. The cell has 80 sites, on the lattice of r²SCAN in our DFT code, with one mean-value k-point, a cutoff of 500 eV and the PAW files Mg, N_GW_new, O_GW_new and Sc_sv_GW. Its charge has a uniform background, and its forces no correction for that. Each run began with a rough one in PBEsol, from neutral atoms, whose mismatch in charge can set off a BRMIX warning there. The form and spin that it starts from were the lowest at this charge in HSE06, in a search of many sites, shapes and spins in our DFT code, on an earlier build, in which this charge is stable for some Fermi levels. That leaves out states whose carrier spreads into the host's bands. Such a search misses a lower form in about 4% of cases. r²SCAN relaxed that start, and moved each light atom (N#2 and Mg#1) by ±0.02 Å along three axes. The other force constants began as the perfect supercell's in r²SCAN, with guessed springs for new bonds. Those that a local mode needs were then calculated, by further moves along it, until at least 95% of it lay along calculated moves. That analysis is by our own code. To compare methods, the screened hybrid HSE06 and the GGAs PBEsol and RPBE were each set to relax the defect in that cell, and to move it there along the highest of those modes, up to three (only the highest of a degenerate set), allowing for a small change in their shape. As a check, r²SCAN did the same in a larger cell, of 160 sites. All keep that one lattice. Each method's own would change its values. There is no dispersion term, spin–orbit coupling, temperature or zero-point expansion of the lattice.", "lab_check": "For modes of heavier atoms, r²SCAN passed a check against 45 measured lines in semiconductors, with none in an oxide. It found no mode for one. Its harmonic values of the rest were 2.0% off on average and 9% at worst, and its changes between defects in one host were 8% off, with the right sign in 269 of the 270 that were over 3%. HSE06 was about 2% off, and PBEsol and RPBE 3 to 4% too low. Over both H and heavier atoms, 45 isotope shifts were 4.6% off. Most of the measured lines were read in abstracts, reviews and tables, and no mode in a gap of the host's bands was among them.", "known_error": "In 95 defects in oxides, nitrides and other crystals with wide gaps, a cell of about twice this size changed local modes by 0.5% on average and 2.6% at most, but for one that relaxed otherwise. A 2×2×2 k-mesh changed those of about 120 defects by 0.2% on average and 3% at most. Harder PAW files at 950 eV changed 115 defects' modes by 0.5% on average and 7% at most. Moving every atom changed three defects' by at most 0.2%. A mode near a band's edge can count as local in one cell and not in another, and one can be missed if it's weakly localised, above all in a gap, or if it lies mostly on a displaced neighbour. Under 1,000 cm⁻¹ HSE06's values, which come from its forces, are now and then rough. ", "definitions": "A local mode here lies outside the perfect crystal's phonon bands (over 1% above their top, or in a gap and 2.5% clear of them), and has at least 30% of its kinetic energy on the light atoms and their neighbours. The defect's other atoms may have modes of their own, which are given apart, and only where they were calculated and lie over 2% above the bands. The point group is that of the atoms within about 3 Å of the defect, to 0.05 Å. Modes that it makes degenerate are given as one, at their mean, since the cell's shape and its k-points can split them, and can lower the point group too. Wavenumbers are harmonic unless they're called anharmonic, and are for each element's commonest isotope. Whether a mode shows in infrared absorption or Raman scattering isn't calculated. A light atom's force constants and own wavenumbers are with every other atom held, along its three principal axes, and aren't lines of a spectrum. Its quartiles are those of the wavenumbers among which its kinetic energy along that axis is shared once all atoms move. Inside the host's bands these are rough, since they rest mostly on the perfect crystal's force constants, and are no sharp lines. A small v is a vacancy.", "structure_in_r²SCAN": {"shape": "One Mg lies 0.45 Å from a 6-fold site of Sc, with 5 O at 1.97 to 2.17 Å and 1 N at 2.24 Å. One N lies 0.84 Å from a 4-fold site of O, with 1 O at 1.27 Å, 1 Mg at 2.24 Å and 2 Sc at 2.50 to 2.54 Å. Those two atoms are 2.24 Å apart. Of the host's other atoms, these have drawn apart: O–Sc from 2.16 to 3.02 Å.", "point_group": "C1", "atoms_Å": {"Mg#1": "0.000 0.000 0.000", "N#2": "2.156 0.406 -0.461", "O#3": "2.067 -0.435 0.482", "O#4": "-0.673 -1.417 1.195", "O#5": "-0.659 1.425 -1.205", "O#6": "-0.302 1.310 1.539", "O#7": "-0.298 -1.295 -1.554", "Sc#8": "3.370 -0.057 -2.594", "Sc#9": "3.392 2.612 -0.277"}, "largest_force_left_eV/Å": 0.009}, "electrons_in_r²SCAN": {"net_spin_μB": 2, "moments_in_the_atoms'_spheres_μB": {"N#2": 0.96, "O#3": 0.46}, "least_gap_within_one_spin_at_the_k_point_eV": 2.26, "energies_of_other_net_spins_above_it_unrelaxed_eV": {"0 μB, with every electron paired (opposed spins weren't tried, and may lie lower)": 1.25, "4 μB": 4.7}}, "top_of_the_host's_phonon_bands_in_r²SCAN": "703 cm⁻¹, from the force constants of a perfect cell of 160 sites. Those lack the long-range field of the longest longitudinal optical waves, which may lie higher, or in a gap. Without that field a gap among the optical bands can also close, and a mode in it then isn't listed.", "local_modes": [{"r²SCAN_wavenumber_cm⁻¹": 1403, "degeneracy": 1, "lies": "100% above the host's phonon bands", "motion": "It mainly stretches O#3–N#2.", "shares_of_its_kinetic_energy": {"N#2": 0.54, "O#3": 0.46}, "moves_for_a_longest_of_1": {"N#2": "0.08 0.66 -0.74", "O#3": "-0.04 -0.57 0.64"}, "changes_of_bonds_with_those_moves": {"N#2–O#3": 1.86, "Mg#1–N#2": 0.36, "N#2–Sc#8": -0.56, "N#2–Sc#9": -0.57, "Mg#1–O#3": 0.24}, "direction_of_N#2's_move": "6° from a ⟨110⟩ direction", "isotopes_in_r²SCAN": [{"change": "¹⁵N in place of ¹⁴N at N#2", "wavenumber_cm⁻¹": 1378, "shift_cm⁻¹": -25.5}, {"change": "¹⁸O in place of ¹⁶O at O#3", "wavenumber_cm⁻¹": 1367, "shift_cm⁻¹": -36.1}], "by_method_cm⁻¹": {"r²SCAN": 1403, "HSE06": 1511, "PBEsol": 1386, "RPBE": 1360, "r²SCAN in the larger cell": 1409}, "methods'_range_as_%_of_their_mean": 10.7}], "light_atoms_in_r²SCAN": [{"atom": "N#2", "neighbours_Å": {"O#3": 1.267, "Mg#1": 2.242, "Sc#8": 2.497, "Sc#9": 2.536}, "principal_axes": [{"axis": "-0.08 -0.66 0.74", "force_constant_eV/Å²": 55.6, "own_wavenumber_cm⁻¹": 1039, "quartiles_cm⁻¹": [150, 1400, 1400]}, {"axis": "-1.00 0.04 -0.08", "force_constant_eV/Å²": 5.18, "own_wavenumber_cm⁻¹": 317, "quartiles_cm⁻¹": [260, 290, 360]}, {"axis": "-0.02 0.75 0.66", "force_constant_eV/Å²": 2.31, "own_wavenumber_cm⁻¹": 212, "quartiles_cm⁻¹": [200, 200, 210]}]}, {"atom": "Mg#1", "neighbours_Å": {"O#4": 1.972, "O#5": 1.979, "O#6": 2.043, "O#7": 2.044, "O#3": 2.167, "N#2": 2.242}, "principal_axes": [{"axis": "0.04 0.73 -0.68", "force_constant_eV/Å²": 16.2, "own_wavenumber_cm⁻¹": 429, "quartiles_cm⁻¹": [280, 410, 550]}, {"axis": "0.04 -0.68 -0.73", "force_constant_eV/Å²": 11.4, "own_wavenumber_cm⁻¹": 359, "quartiles_cm⁻¹": [280, 340, 410]}, {"axis": "1.00 0.00 0.06", "force_constant_eV/Å²": 10.8, "own_wavenumber_cm⁻¹": 350, "quartiles_cm⁻¹": [250, 360, 400]}]}], "bonds_by_method_Å": {"N#2–O#3": {"r²SCAN": 1.267, "HSE06": 1.251, "PBEsol": 1.268, "RPBE": 1.277, "r²SCAN in the larger cell": 1.267}, "mean from Mg#1 to O#4, O#5, O#6 and O#7": {"r²SCAN": 2.01, "HSE06": 2.011, "PBEsol": 2.02, "RPBE": 2.015, "r²SCAN in the larger cell": 2.007}}, "host_crystal": {"primitive_cell_Å": ["4.9169 4.9169 4.9169", "4.9169 -4.9169 -4.9169", "-4.9169 4.9169 -4.9169"], "supercell_matrices": {"80 sites": [[1, 0, 1], [0, 1, 1], [-1, -1, 0]]}}, "run_times": ["r²SCAN relaxation, force constants and local modes, in VASP, in the small cell (80 atoms): 3,288 s on 16 vCPUs (Intel Xeon).", "HSE06 relaxation and displacements, in VASP, in the small cell (80 atoms): 3,973 s on 32 vCPUs (AMD EPYC).", "PBEsol relaxation and displacements, in VASP, in the small cell (80 atoms): 1,547 s on 16 vCPUs (AMD EPYC).", "RPBE relaxation and displacements, in VASP, in the small cell (80 atoms): 1,001 s on 16 vCPUs (AMD EPYC).", "r²SCAN relaxation and displacements, in VASP, in the main cell (160 atoms): 6,796 s on 32 vCPUs (Intel Xeon).", "r²SCAN single point at another spin, in VASP, in the small cell, 2 runs (80 atoms): 283 to 358 s each on 16 vCPUs (Intel Xeon)."]}